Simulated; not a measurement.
{"material": "Fm-3m CoSi₂(110) on R3m GeTe(11-20)", "family": "metals on semiconductors and insulators", "design": {"substrate": "GeTe", "film": "CoSi2", "fit": 1}, "method": "One abrupt interface between two stoichiometric slabs in vacuum, at 0 K, with the film strained to the substrate. Indices are on the axes of each space group's standard setting. Each crystal was relaxed beforehand in r²SCAN+rVV10 in VASP. The learned potential PET-MAD ranked its faces and endings, and with D3 chose the arrangement, and but for magnetic metals and some other magnets set the film's thinning and inner displacements and each slab's far face, which DFT holds as they are. r²SCAN+rVV10 in our DFT code (PAW, 480 eV, dipole correction) relaxed up to 6 Å on each side of the interface, and the same atoms of each slab alone, for up to three pairs of endings. The values are those of the pair with the highest work of separation less the cost of its two cuts, which is the potential's less what the bare slabs gain in DFT. Band edges are those of the unstrained bulk crystals in HSE06, plus any spin–orbit shift, lined up by the atoms' potentials in each slab's middle, and followed to the interface along any field there. The spin–orbit shifts of GeTe are HSE06's own, on that build. They're how far the whole zone's edges move, against the mean potential, when the coupling is turned on.", "check_against_measurements": {"summary": "The barriers were compared with published measurements on 249 pairs, whatever face was measured and with a pair's two barriers related by its measured gap, and were 0.45 eV off for electrons and 0.53 for holes (root mean square), with the largest misses on wide gaps. Their differences between two substrates under one metal beat predicting none, though for electrons only narrowly without the gaps of over 5 eV, but those between two metals on one substrate didn't: they were 0.44 eV off against 0.38, though 70% of those measured at 0.2 eV or more had the right sign. The works were compared with those of 62 pairs, mostly from liquid drops on ceramics or glass and then raised by 28% (the median by which the solid metals' calculated surface energies exceed their liquids' measured surface tensions), and were 0.76 J/m² too high on average, most of all on nitrides, SiC and diamond, and their differences were worse than predicting none (1.04 against 0.54 J/m²). The dipole is unchecked. Where two metals' barriers were calculated to differ by 0.65 eV or more, the measured difference was typically a third of that, so a ranking of metals is the calculation's, and may not hold in real contacts. The 25 electron barriers that were calculated at 0.6 eV or less, with 1.5 eV or more for holes, were 0.5 eV too low on average. About a fifth of the library was added after this comparison: most of its magnets, ordered alloys and semimetals, every crystal of over 24 atoms, and those with Pr, Nd or a noble gas. Eleven electron barriers with those metals, seven of them Cr's, were then 0.77 eV off, or 0.43 without Cr on BN, which was 2.2 eV too low. Three more were stopped unfinished.", "properties": {"electron barrier": {"bar": "missed, with an error in a change of substrate of 0.63 eV, against a bar of 0.40 and 1.31 for predicting no change", "least_change_taken_as_resolved": "0.65 eV"}, "hole barrier": {"bar": "missed, with an error in a change of substrate of 0.80 eV, against a bar of 0.40 and 1.71 for predicting no change", "least_change_taken_as_resolved": "0.8 eV"}}, "failed": {"a barrier's change between two metals on one substrate": "an error of 0.44 eV, against a bar of 0.40 and 0.38 for predicting no change", "work of separation": "an error in a change of 1.04 J/m², against a bar of 0.45 and 0.54 for predicting no change"}}, "known_limit": "Against measurements of liquid metals on crystals with a gap, this method's works of separation did worse than predicting no change. They are those of ideal, clean faces, and can be many times the measured ones, above all on diamond, SiC and nitrides. Our DFT code often warns that a k-mesh, which is shifted off Γ, lacks the crystal's symmetry. For 107 bulk crystals with that warning, the HSE06 gaps were within 0.1 eV of VASP's. Its effect on the slabs is untested.", "warnings": ["Nothing tests how far the two crystals would react in time, or whether this interface could be grown. Other faces, endings or oxygen contents can give very different values."], "caution": "Some of these results are doubtful; see the notes after them.", "substrate": {"formula": "GeTe", "space_group": "R3m", "lattice_lengths_A": [4.177, 4.177, 10.751], "face": "(11-20)", "cells_in_the_ending": 1, "outer_planes_before_relaxing": "GeTe, GeTe at 2.1 Å", "on_the_relaxed_bare_face": "each element's outermost atom lies at a depth of 0.0 Å for Te and 0.2 Å for Ge", "hse06_gap_eV": 0.6, "r2scan_rvv10_gap_without_spin_orbit_coupling_eV": 0.55, "spin_orbit_coupling_included": true, "bare_ionisation_energy_eV": 4.65, "bare_electron_affinity_eV": 4.05}, "film": {"formula": "CoSi2", "space_group": "Fm-3m", "lattice_lengths_A": [5.308, 5.308, 5.308], "face": "(110)", "cells_in_the_ending": 1, "outer_planes_before_relaxing": "CoSi₂, CoSi₂ at 1.9 Å", "on_the_relaxed_bare_face": "each element's outermost atom lies at a depth of 0.0 Å for Co and 0.1 Å for Si", "note": "The lattice lengths are the unstrained crystal's, and the bare levels the strained film's.", "bare_work_function_eV": 5.06}, "fit": "4 cells of CoSi₂(110) on 3 of GeTe(11-20), with [1-10] along [1-102], in 77.8 Å² and 150 atoms; the film is strained by +1.3% and −3.6% in the plane and +1.4% along its normal", "values": {"electron_barrier_eV": 0.67, "hole_barrier_eV": -0.07, "work_of_separation_J_per_m2": 1.4, "shortest_distance_across_A": 2.28, "interface_dipole_eV": 0.33}, "standard_errors": {"electron_barrier_eV": 0.2, "hole_barrier_eV": 0.2, "interface_dipole_eV": 0.2}, "definitions": {"electron_barrier_eV": "The substrate's conduction edge less the Fermi level.", "hole_barrier_eV": "The Fermi level less the substrate's valence edge.", "work_of_separation_J_per_m2": "The energy to part the interface into two relaxed slabs, with the film still strained.", "shortest_distance_across_A": "The shortest distance between an atom of the substrate and one of the film.", "interface_dipole_eV": "How far joining raises the film's levels against the substrate's, from where a common vacuum level puts them.", "standard_errors": "Rough allowances for tied endings, a field in a slab, charge in r²SCAN's bands or a semimetal's gap on the k-mesh. They aren't statistical, and leave out the method's own error."}, "search": ["the learned potential PET-MAD, with D3's dispersion, relaxed 32 placings, and has a work of separation of 1.40 J/m² for this one", "GeTe ends, before relaxing and in one cell of its face, in GeTe, GeTe at 2.1 Å", "CoSi₂ ends, before relaxing and in one cell of its face, in CoSi₂, CoSi₂ at 1.9 Å"], "other_endings": [], "bonding": "shortest distance across 2.28 Å (Co–Ge, the film's atom first); contacts within 1.17 times their covalent radii and 0.7 Å of both atoms' shortest: Co–Ge 3.9 per nm² at 2.28–2.54 Å, Si–Ge 2.6 per nm² at 2.46–2.50 Å, Co–Te 2.6 per nm² at 2.51–2.54 Å, Si–Te 2.6 per nm² at 2.73–2.76 Å", "structure": {"cell_A": [[4.6, 6.002, 0.0], [-8.358, 6.002, 0.0], [0.0, 0.0, 48.0]], "symbols": "Ge Te Ge Te Ge Te Ge Te Ge Te Ge Te Ge Te Ge Te Ge Te Ge Te Ge Te Ge Te Ge Te Ge Te Ge Te Ge Te Ge Te Ge Te Ge Te Ge Te Ge Te Ge Te Ge Te Ge Te Ge Te Ge Te Ge Te Ge Te Ge Te Ge Te Ge Te Ge Te Ge Te Co Si Si Co Si Si Co Si Si Co Si Si Co Si Si Co Si Si Co Si Si Co Si Si Co Si Si Co Si Si Co Si Si Co Si Si Co Si Si Co Si Si Co Si Si Co Si Si Co Si Si Co Si Si Co Si Si Co Si Si Co Si Si Co Si Si Co Si Si Co Si Si Co Si Si Co Si Si Co Si Si Co Si Si", "substrate_atoms": 66, "positions_from_the_learned_potential_A": [[-4.34, 6.07, 6.96], [0.07, 8.76, 6.69], [-1.96, 8.94, 8.58], [-6.56, 5.78, 8.77], [-4.13, 6.08, 11.04], [0.1, 8.8, 10.96], [-1.76, 8.99, 13.03], [-6.51, 5.79, 13.03], [-4.06, 5.99, 15.11], [0.11, 8.8, 15.11], [-1.76, 8.99, 17.2], [-6.51, 5.79, 17.2], [-4.06, 5.99, 19.29], [0.11, 8.8, 19.29], [-1.76, 8.99, 21.38], [-6.51, 5.79, 21.38], [-4.04, 5.99, 23.55], [0.17, 8.8, 23.44], [-1.96, 8.98, 25.57], [-6.52, 5.79, 25.49], [-4.32, 5.97, 27.82], [0.09, 9.01, 27.44], [4.3, 6.07, 6.96], [-4.25, 8.76, 6.69], [2.08, 2.94, 8.58], [2.08, 5.78, 8.77], [-0.09, 0.08, 11.04], [-4.22, 8.8, 10.96], [2.28, 2.99, 13.03], [2.13, 5.79, 13.03], [4.58, 5.99, 15.11], [-4.21, 8.8, 15.11], [2.28, 2.99, 17.2], [2.13, 5.79, 17.2], [4.58, 5.99, 19.29], [-4.21, 8.8, 19.29], [2.28, 2.99, 21.38], [2.13, 5.79, 21.38], [4.44, 6.02, 23.49], [-4.23, 8.82, 23.52], [2.22, 3.14, 25.63], [2.14, 5.89, 25.6], [-7.39, 6.41, 28.01], [-4.05, 8.79, 27.46], [-0.02, 6.07, 6.96], [-0.21, 2.76, 6.69], [-2.24, 2.94, 8.58], [-2.24, 5.78, 8.77], [0.19, 6.08, 11.04], [-0.18, 2.79, 10.96], [-2.04, 2.99, 13.03], [-2.19, 5.79, 13.03], [0.26, 5.99, 15.11], [-0.17, 2.79, 15.11], [-2.04, 2.99, 17.2], [-2.19, 5.79, 17.2], [0.26, 5.99, 19.29], [-0.17, 2.79, 19.29], [-2.04, 2.99, 21.38], [-2.19, 5.79, 21.38], [0.16, 5.99, 23.6], [-0.17, 2.81, 23.45], [-2.18, 3.02, 25.45], [-2.06, 5.81, 25.59], [0.16, 6.22, 27.72], [-0.37, 2.73, 27.68], [-1.71, 2.99, 41.31], [0.47, 3.72, 41.25], [-5.76, 8.27, 41.25], [1.53, 2.99, 39.37], [-6.94, 6.72, 39.44], [-0.66, 2.27, 39.45], [-1.71, 2.99, 37.55], [0.47, 3.72, 37.5], [-5.76, 8.26, 37.5], [1.53, 2.99, 35.63], [-6.95, 6.72, 35.63], [-0.65, 2.26, 35.63], [-1.72, 2.99, 33.72], [0.45, 3.73, 33.77], [-5.75, 8.26, 33.77], [1.53, 2.97, 31.92], [-6.95, 6.7, 31.82], [-0.66, 2.26, 31.83], [-1.63, 2.95, 29.9], [0.55, 3.77, 30.05], [-5.79, 8.26, 30.06], [-5.89, 5.99, 41.31], [-3.71, 6.72, 41.25], [-1.58, 5.27, 41.25], [-2.65, 5.99, 39.37], [-2.76, 3.72, 39.44], [-4.83, 5.27, 39.45], [-5.89, 5.99, 37.55], [-3.71, 6.72, 37.5], [-1.58, 5.26, 37.5], [-2.65, 5.99, 35.63], [-2.77, 3.72, 35.63], [-4.83, 5.26, 35.63], [-5.89, 5.98, 33.71], [-3.71, 6.71, 33.76], [-1.58, 5.26, 33.76], [-2.66, 5.98, 31.89], [-2.73, 3.71, 31.79], [-4.85, 5.27, 31.79], [-5.93, 6.04, 29.8], [-3.69, 6.73, 30.07], [-1.61, 5.24, 30.01], [0.59, 5.99, 41.31], [2.77, 6.72, 41.25], [-3.46, 11.27, 41.25], [3.83, 5.99, 39.37], [-4.64, 9.72, 39.44], [1.65, 5.27, 39.45], [0.59, 5.99, 37.55], [2.77, 6.72, 37.5], [-3.46, 11.26, 37.5], [3.83, 5.99, 35.63], [-4.65, 9.72, 35.63], [1.65, 5.26, 35.63], [0.58, 6.0, 33.74], [2.76, 6.73, 33.76], [-3.45, 11.26, 33.76], [3.83, 5.99, 31.89], [-4.65, 9.7, 31.86], [1.65, 5.27, 31.88], [0.59, 5.99, 29.94], [2.74, 6.68, 30.04], [-3.54, 11.24, 30.02], [-3.59, 9.0, 41.31], [-1.41, 9.72, 41.25], [0.72, 8.27, 41.25], [-0.35, 9.0, 39.37], [-0.46, 6.72, 39.44], [-2.53, 8.27, 39.45], [-3.59, 8.99, 37.55], [-1.41, 9.72, 37.5], [0.72, 8.26, 37.5], [-0.35, 8.99, 35.63], [-0.47, 6.72, 35.63], [-2.53, 8.27, 35.63], [-3.57, 8.99, 33.73], [-1.4, 9.71, 33.72], [0.7, 8.27, 33.71], [-0.35, 9.01, 31.76], [-0.47, 6.71, 31.83], [-2.53, 8.28, 31.82], [-3.63, 9.0, 29.92], [-1.47, 9.78, 29.98], [0.79, 8.23, 30.0]], "relaxed_positions_A": [[-4.34, 6.07, 6.96], [0.07, 8.76, 6.69], [-1.96, 8.94, 8.58], [-6.56, 5.78, 8.77], [-4.13, 6.08, 11.04], [0.1, 8.8, 10.96], [-1.76, 8.99, 13.03], [-6.51, 5.79, 13.03], [-4.06, 5.99, 15.11], [0.11, 8.8, 15.11], [-1.76, 8.99, 17.2], [-6.51, 5.79, 17.2], [-4.06, 5.99, 19.29], [0.11, 8.8, 19.29], [-1.76, 8.99, 21.38], [-6.51, 5.79, 21.38], [-4.02, 5.98, 23.53], [0.15, 8.79, 23.41], [-1.96, 9.0, 25.58], [-6.51, 5.79, 25.52], [-4.38, 6.0, 27.77], [0.05, 8.96, 27.51], [4.3, 6.07, 6.96], [-4.25, 8.76, 6.69], [2.08, 2.94, 8.58], [2.08, 5.78, 8.77], [-0.09, 0.08, 11.04], [-4.22, 8.8, 10.96], [2.28, 2.99, 13.03], [2.13, 5.79, 13.03], [4.58, 5.99, 15.11], [-4.21, 8.8, 15.11], [2.28, 2.99, 17.2], [2.13, 5.79, 17.2], [4.58, 5.99, 19.29], [-4.21, 8.8, 19.29], [2.28, 2.99, 21.38], [2.13, 5.79, 21.38], [4.45, 6.02, 23.47], [-4.22, 8.8, 23.49], [2.22, 3.13, 25.55], [2.17, 5.86, 25.59], [-7.36, 6.52, 28.04], [-4.07, 8.83, 27.45], [-0.02, 6.07, 6.96], [-0.21, 2.76, 6.69], [-2.24, 2.94, 8.58], [-2.24, 5.78, 8.77], [0.19, 6.08, 11.04], [-0.18, 2.79, 10.96], [-2.04, 2.99, 13.03], [-2.19, 5.79, 13.03], [0.26, 5.99, 15.11], [-0.17, 2.79, 15.11], [-2.04, 2.99, 17.2], [-2.19, 5.79, 17.2], [0.26, 5.99, 19.29], [-0.17, 2.79, 19.29], [-2.04, 2.99, 21.38], [-2.19, 5.79, 21.38], [0.2, 6.0, 23.59], [-0.17, 2.8, 23.46], [-2.22, 3.03, 25.41], [-2.1, 5.79, 25.58], [0.18, 6.1, 27.72], [-0.37, 2.81, 27.65], [-1.7, 2.99, 41.32], [0.47, 3.72, 41.27], [-5.76, 8.27, 41.27], [1.53, 2.99, 39.38], [-6.94, 6.72, 39.46], [-0.65, 2.27, 39.46], [-1.71, 2.99, 37.56], [0.47, 3.72, 37.51], [-5.76, 8.26, 37.51], [1.54, 2.99, 35.64], [-6.94, 6.72, 35.64], [-0.64, 2.26, 35.64], [-1.7, 2.98, 33.73], [0.47, 3.73, 33.77], [-5.75, 8.25, 33.77], [1.53, 2.98, 31.88], [-6.93, 6.7, 31.83], [-0.65, 2.26, 31.84], [-1.62, 2.95, 29.86], [0.54, 3.79, 30.06], [-5.75, 8.26, 30.07], [-5.88, 5.99, 41.32], [-3.71, 6.72, 41.27], [-1.58, 5.27, 41.27], [-2.65, 5.99, 39.38], [-2.76, 3.72, 39.46], [-4.83, 5.27, 39.46], [-5.88, 5.99, 37.56], [-3.71, 6.72, 37.51], [-1.58, 5.26, 37.51], [-2.64, 5.99, 35.64], [-2.76, 3.72, 35.64], [-4.82, 5.26, 35.64], [-5.89, 5.99, 33.73], [-3.7, 6.72, 33.77], [-1.59, 5.26, 33.77], [-2.65, 5.98, 31.88], [-2.72, 3.71, 31.81], [-4.85, 5.28, 31.81], [-5.9, 6.05, 29.8], [-3.66, 6.72, 30.06], [-1.59, 5.24, 30.02], [0.6, 5.99, 41.32], [2.77, 6.72, 41.27], [-3.46, 11.27, 41.27], [3.83, 5.99, 39.38], [-4.64, 9.72, 39.46], [1.65, 5.27, 39.46], [0.59, 5.99, 37.56], [2.77, 6.72, 37.51], [-3.46, 11.26, 37.51], [3.84, 5.99, 35.64], [-4.64, 9.72, 35.64], [1.66, 5.26, 35.64], [0.59, 6.0, 33.76], [2.77, 6.73, 33.75], [-3.46, 11.26, 33.76], [3.84, 5.99, 31.86], [-4.63, 9.7, 31.87], [1.65, 5.27, 31.9], [0.61, 5.99, 29.96], [2.74, 6.68, 30.01], [-3.52, 11.23, 30.0], [-3.58, 9.0, 41.32], [-1.41, 9.72, 41.27], [0.72, 8.27, 41.27], [-0.35, 9.0, 39.38], [-0.46, 6.72, 39.46], [-2.53, 8.27, 39.46], [-3.58, 8.99, 37.56], [-1.41, 9.72, 37.51], [0.72, 8.26, 37.51], [-0.34, 8.99, 35.64], [-0.46, 6.72, 35.64], [-2.52, 8.27, 35.64], [-3.57, 8.99, 33.74], [-1.38, 9.72, 33.72], [0.7, 8.27, 33.72], [-0.34, 9.01, 31.77], [-0.46, 6.71, 31.86], [-2.53, 8.28, 31.83], [-3.61, 8.99, 29.91], [-1.44, 9.76, 29.95], [0.8, 8.23, 30.03]], "largest_force_eV_per_A": 0.023}, "notes_on_the_results": {"warnings": ["The Fermi level has reached r²SCAN's own valence band, whose carriers hold it back, so the barriers are less sure. The edges are read just behind the relaxed atoms.", "A negative barrier's size isn't reliable, since the edges were corrected after the charge had settled, and the k-mesh misses the band's extremum. It means that there is little or no barrier, and that the other is about the gap.", "The joined cell has rearranged, moving an atom of Ge in GeTe by 1.2 Å, and another search could end elsewhere.", "The comparison with measurements had no search of the whole zone, and took every spin–orbit shift from r²SCAN, so it doesn't test how the edges of GeTe are found here."]}, "run_times": ["structure search with the learned potential PET-MAD and D3 (150 atoms): 461 s on 16 vCPUs (AMD EPYC).", "r²SCAN+rVV10 potentials and edges of a bulk crystal in our DFT code (2 atoms): 11 s on 16 vCPUs (AMD EPYC).", "HSE06 band edges of a bulk crystal in our DFT code (2 atoms): 11 s on 16 vCPUs (AMD EPYC).", "r²SCAN+rVV10 relaxation of a slab in our DFT code, 3 runs (66 to 150 atoms): 44 to 245 s each on 16 vCPUs (AMD EPYC).", "r²SCAN+rVV10 single point of a slab in our DFT code, 3 runs (66 to 150 atoms): 44 to 510 s each on 16 vCPUs (AMD EPYC).", "HSE06 band edges of GeTe, at listed points and over the zone, in our DFT code (2 atoms): 11 s on 16 vCPUs (AMD EPYC).", "HSE06 band edges of GeTe over the zone, without and with spin–orbit coupling, each started from r²SCAN, in our DFT code (2 atoms): 110 s on 16 vCPUs (Intel Xeon)."]}